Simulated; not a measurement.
{"film": "amorphous In–Ga–Zn oxide (In:Ga:Zn = 1:1:4)", "defect": "an added N₂ molecule", "series": "N₂ molecules in amorphous In–Ga–Zn oxide (In:Ga:Zn = 1:1:4), from site to site", "method": "Plane-wave PAW DFT in our DFT code, at the one k-point (¼, ¼, ¼) and at the film's own fixed lattice. r²SCAN found the structures, with the middle of a smooth cutoff at 330 eV in the searches and then at 540 eV. HSE06, DD-PBE0 and HISS are single points at those structures, at 510 eV. DD-PBE0 has 1/ε∞ = 0.272 of exact exchange, by the film's calculated ε∞, and HISS is a double range-separated hybrid. An even number of electrons was relaxed without spin, and then tested for a lower magnetic state in r²SCAN, but not in the hybrids. \"HSE06, relaxed\" is no single point, but has each structure converged again in HSE06. At each charge DFT relaxed starting structures about the site. Where a first round of those gave a form of the wanted sort, with an even number of electrons, a learned potential proposed more. The lowest form of that sort was taken, which needn't be the lowest in the cell. Where hops were searched, it then settled, step by step, into any lower minimum that it reaches with its charge kept, either over less than 0.2 eV or, if that minimum is no hop away, by a way no higher than its lowest hop. The film wasn't annealed about it. Only whole, neutral N₂ was searched. The first starts lay within about 3.5 Å of the chosen O, and were followed wherever they relaxed to. No dispersion correction was added, which would lower a molecule's energy in the film. Its turning and rattling are treated as harmonic vibrations, which is crude in a wide void. A hop moves the defect by over 1.5 Å, or changes which anions are bonded to each other. It keeps its charge all the way, and in r²SCAN has a barrier back of at least 0.15 eV. Ways on which the charge leaves for a band weren't aimed at, and don't count. A hop may only cross the void that it's in, and leaving that can take several times as much, so the lowest doesn't show how mobile it is. It starts beside its cell's widest void, so the barriers to leaving that are probably higher than those between narrower places. A hop's barrier is r²SCAN's highest saddle over the start, with no zero-point energy or correction for images. Where it has several, those within 0.1 eV of that one were tested too, and some lower ones, as where its prefactor is large. Its rate adds the waiting time over any of them that lengthens the wait by a quarter or more in some method. An untested one may still be the slowest. A rate is along that one way, and counts no time in any minimum but the start. A hop's end may fall further. A single hop may be undone, so these aren't the activation energies of diffusion. Climbing-image nudged elastic bands (NEBs) ran towards the likeliest neighbouring minima. A saddle was sought at each hump, and any that converged was relaxed down both sides, until saddles, or NEBs with no hump, joined the two ends, or a few rounds had run. The lowest hops found are given, with each sort of end in turn. Rates are from harmonic transition-state theory with quantum modes and no thermal expansion, times Skodje and Truhlar's tunnelling factor for a parabolic barrier. A prefactor is one saddle's rate divided by exp(−barrier/kT), so it includes the zero-point energy, which the barrier leaves out. Every method's rate has r²SCAN's prefactor, in which any other mode within 15 cm⁻¹ of zero counts as 15. The modes are the whole cell's, at the lower cutoff. Structures and charges are r²SCAN's. A way that was still unjoined after a few rounds of NEBs was dropped, unless those put it under every joined hop, in which case more were run. In, Ga and Zn count as bonded to O, F or N within 2.65, 2.35 and 2.5 Å, and to Cl within 0.35 more. Two anions are bonded within 2.1 Å, or 2.3 with Cl. A metal's count of O leaves out an added O₂. Its bond to O is broken or made if it passes that length by 0.15 Å on both sides.", "film's_making": "The film is modelled by 6 cubic, periodic and stoichiometric cells of 156 atoms, with no surface and no hydrogen of their own. A learned potential cooled each from a melt, at 10 K/ps from 1,900 to 700 K, at no pressure. 2 more of this film's cells were dropped for beginning to crystallise. r²SCAN relaxed the cells to zero pressure, though a cube keeps a shear stress of about 1 GPa, and aged them: it put a vacancy (neutral, and +2) or a proton at each O, or a hydride beside each metal atom, relaxed, undid that and relaxed again, and kept any form that was over 0.04 eV lower with no O–O or metal–metal bond. A wider search can still find lower ones. A sputtered or ALD film isn't made so, and its structure may differ.", "known_errors": "At 14 sites of seven such defects in two compositions, r²SCAN's search was repeated with about twice the starts and paths. Two, of F and Cl in an O's place, found lower starts and hadn't ended. Of the others' 14 lowest barriers, eight stayed within 0.05 eV, and six fell, by 3 to 23%, so a lower hop is often missed. Converged again in cells four times as large, in r²SCAN at the lower cutoff, 13 barriers moved by 0.06 eV (root mean square; 4% of their mean), and one of them by about 20%. Another, which moves 26 atoms, didn't converge there. At the same structures, 94 r²SCAN barriers, none of them O₂'s, differed in VASP by 0.05 eV (root mean square; 4% of their mean), and the oxide ion's by 9%. Against the RPA at the same structures, 131 barriers of F, Cl, N₂ and the oxide ion differed by 8% in r²SCAN, 4% in HSE06, 5% in DD-PBE0 and 14% in HISS (root mean squares, over their mean of 1.3 eV). These defects' prefactors weren't tested, and nor was the harmonic approximation.", "lab_check": "We know of no measured barrier or rate that is surely this defect's, so these values are unchecked.", "cell": {"atoms": "In12 Ga12 Zn48 O84", "side_Å": 12.52, "film's_density_g/cm³": 5.7}, "site": "cell 4, site 113, an O that was chosen beside its cell's widest void", "charges": [{"charge": "0", "start": {"it_is": "an N₂ molecule", "bonds": ["N–N at 1.095 Å"], "its_anions": [{"atom": "N", "its_metals_(and_how_many_O_each_has)": "Zn at 2.34 Å (4 O)", "Bader_charge_e": -0.09}, {"atom": "N", "its_metals_(and_how_many_O_each_has)": "none", "Bader_charge_e": 0.01}]}, "search": "12 relaxations at neighbouring places, 16 NEBs and 12 saddles, some of which may be the same", "hops": [{"hop": "N₂ moves to another place", "its_move_Å": 3.87, "saddles_on_the_way": 1, "film's_change": {"furthest_move": "N by 4.43 Å", "move_over_0.5_Å": "2 N and 1 In", "bonds_broken": "1 In–O"}, "saddle": {"its_unstable_mode_moves_most": "N", "bonds": ["N–N at 1.102 Å"], "its_anions": [{"atom": "N", "its_metals_(and_how_many_O_each_has)": "Zn at 2.27 Å (4 O), Zn at 2.36 Å (4 O)", "Bader_charge_e": -0.04}, {"atom": "N", "its_metals_(and_how_many_O_each_has)": "Zn at 2.33 Å (4 O)", "Bader_charge_e": -0.07}], "atoms_within_3.5_Å_of_the_moving_N_xyz": "N 0.00 0.00 0.00; N 0.34 0.79 0.68; Zn 1.74 -1.03 1.04; Zn -1.80 1.14 -1.03; O 0.11 2.24 -1.19; O 0.05 -1.16 2.27; O -2.45 0.61 0.77; O 2.78 0.37 -0.16; O -2.12 -0.44 -2.10; In -2.31 -1.06 2.04; In 2.16 2.41 -0.73; Zn -0.21 0.62 3.26; O 2.32 -2.46 -0.10", "imaginary_wavenumber_cm⁻¹": 104}, "end": {"it_is": "an N₂ molecule", "bonds": ["N–N at 1.104 Å"], "its_anions": [{"atom": "N", "its_metals_(and_how_many_O_each_has)": "Zn at 2.32 Å (4 O)", "Bader_charge_e": -0.11}, {"atom": "N", "its_metals_(and_how_many_O_each_has)": "Zn at 2.43 Å (4 O)", "Bader_charge_e": -0.05}]}, "end_over_the_start_eV": {"r²SCAN": 0.55, "HSE06": 0.56, "DD-PBE0": 0.55, "HISS": 0.51}, "barrier_eV": {"r²SCAN": 1.28, "HSE06": 1.32, "DD-PBE0": 1.32, "HISS": 1.37}, "barrier's_range_across_methods": {"eV": 0.09, "percent_of_their_mean": 7}, "zero-point_change_eV": 0.0, "rates": {"100 °C": {"prefactor_THz": 5.5, "log10_of_the_rate_per_second": {"r²SCAN": -4.5, "HSE06": -5.1, "DD-PBE0": -5.1, "HISS": -5.8}, "range_in_decades": 1.2}, "250 °C": {"prefactor_THz": 5.5, "log10_of_the_rate_per_second": {"r²SCAN": 0.4, "HSE06": 0.1, "DD-PBE0": 0.0, "HISS": -0.5}, "range_in_decades": 0.9}, "400 °C": {"prefactor_THz": 5.6, "log10_of_the_rate_per_second": {"r²SCAN": 3.2, "HSE06": 2.9, "DD-PBE0": 2.9, "HISS": 2.5}, "range_in_decades": 0.7}}, "notes": ["At the saddle, a run in relaxed HSE06 failed.", "At the end, relaxing in HSE06 led to another structure, with a move of 0.7 Å, so that has no value."]}], "barriers_of_the_other_hops_that_were_found,_in_r²SCAN_at_the_lower_cutoff_eV": [2.58, 4.1], "notes": ["r²SCAN's search also met a minimum 0.38 eV under the start, with the defect 5.4 Å away and 7 of the atoms moved by over 0.5 Å."]}], "note_on_the_runs": "A run of rough relaxations has up to four, with the time of all and the steps of the longest.", "run_times": ["rough r²SCAN relaxations of a search, in our DFT code, 3 runs (158 atoms): 486 to 713 s each on 4 vCPUs (AMD EPYC).", "rough r²SCAN bands, with their saddles and descents, in our DFT code, 16 runs (158 atoms): 420 to 3,747 s each on 4 vCPUs (AMD EPYC, AMD EPYC 9755, Intel Xeon).", "r²SCAN saddle search and single point, in our DFT code (158 atoms): 607 s on 8 vCPUs (Intel Xeon).", "single points in HSE06, DD-PBE0, HISS, with the search for lower states, in our DFT code, 2 runs (158 atoms): 43 to 73 s each on one H100.", "r²SCAN relaxation and single point, in our DFT code (158 atoms): 347 s on 8 vCPUs (Intel Xeon).", "HSE06 relaxation and single point, in our DFT code (158 atoms): 24 s on one H100.", "the whole cell's rough r²SCAN force constants, by finite differences, in our DFT code, 2 runs (158 atoms): 170 to 182 s each on one H100."]}